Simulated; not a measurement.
{"subject": "Segregation of H to the Σ9 (221)[1-10] symmetric tilt boundary of Mo (bcc)", "series": ["Guests at the Σ9 (221)[1-10] symmetric tilt boundary of Mo (bcc), in which the guest changes", "H at the grain boundaries of Mo (bcc), in which the boundary changes", "H at the Σ9 (221)[1-10] symmetric tilt boundary of bcc metals, in which the host changes"], "method": "Plane-wave PAW r²SCAN, at a cutoff of 510 eV, with no spin–orbit coupling, zero-point energy or entropy. The periodic cell has 144 sites and one guest for every 0.89 nm² of the boundary, 9.5 Å from its images. Its size is fixed, and its second boundary, whose atoms are held, is 12.9 Å away. The learned potential PET-MAD proposed forms at the boundary from 78 starts. r²SCAN relaxed 8 of those forms, mostly the likeliest to be lowest. The perfect crystal, in a cell of 128 sites, was searched likewise. The starts had the guest both on sites and in holes, and an atom that it replaces goes to the perfect crystal. A guest beside a vacancy wasn't tried, and a large one may lie lower there. Relaxations ran to 0.015 eV/Å, looser than the program's default, on 4 k-points with a Gaussian smearing of 0.25 eV. Each energy is a single point on 26 k-points, at a smearing of 0.15 eV, with a search for lower electronic states, extrapolated to no smearing. In those the program solves a few k-points and interpolates to the rest, which isn't its default, and the search's trials take a coarser mesh. The other cells' meshes are about as dense. The other methods are such single points on r²SCAN's lowest structures, scaled to their own volume of Mo: PBEsol (480 eV, lengths × 0.9932) and RPBE (480 eV, lengths × 1.008). Neighbours are an element's atoms up to 1.25 times as far as its nearest. A segregation energy is a form's energy less that of the guest's lowest form in the perfect crystal, so a negative one means that the boundary binds it. Whether the guest would dissolve or precipitate isn't tested.", "known_errors": "In our tests on 14 cases in metals, twice the area moved the lowest segregation energy by 0.04 eV on average (6% of the mean size, and at most 0.20 eV), and the change in the work of separation by 0.05 eV on average (5% of the mean size, and at most 0.39 eV). Harder searches on other potentials found a form over 0.05 eV lower, in the bulk or at the boundary, in none of 40 random cases, and on the faces in 1 of 40.", "lab_check": "This sort missed its lab check, of segregation energies in metals. Differences between guests' enthalpies in one metal were off by 0.43 eV, or 139% of their measured size. The median of three of our higher-energy boundaries stood for a polycrystal. Ours is the lowest site's energy at 0 K, while a measurement is made hot, and averages over many sites.", "clean_boundary": {"method": "r²SCAN", "crystal": "bcc", "sigma": 9, "disorientation_deg": 38.94, "energy_J_m2": 2.258, "excess_volume_A": 0.25, "work_of_separation_J_m2": 4.32, "roomiest_hole_radius_A": 2.11, "roomiest_hole_radius_in_the_bulk_A": 1.76, "repeat_in_coincidence_cells": 1, "found_by": "A search of 2,427 trials on interatomic potentials, ranked by the learned PET-MAD, varied the grains' slide, the boundary's number of atoms and its repeat, at the crystal's composition. r²SCAN relaxed the lowest candidates, and this is the lowest of those that ended soundly, or the simplest that ties with it. Another form lies within 3% of its energy."}, "in_the_perfect_crystal": [{"form": "interstitial", "r²SCAN": {"nearest_site_of_the_clean_cell_A": 1.76, "guest_to_neighbours_A": {"Mo": [1.83, 1.83, 1.83, 1.83]}, "guest_Voronoi_volume_A3": 8.8, "largest_move_of_the_host_A": 0.07, "guest_Bader_charge_e": -0.56}}], "at_the_boundary": [{"form": "interstitial, 0.8 Å from the plane", "such_places_per_nm2": 3.36, "r²SCAN": {"nearest_site_of_the_clean_cell_A": 1.84, "guest_to_neighbours_A": {"Mo": [1.92, 2.01, 2.05, 2.06]}, "guest_Voronoi_volume_A3": 11.4, "largest_move_of_the_host_A": 0.09, "guest_Bader_charge_e": -0.48, "segregation_energy_eV": -0.89}}, {"form": "interstitial, 0.5 Å from the plane", "such_places_per_nm2": 6.72, "r²SCAN": {"nearest_site_of_the_clean_cell_A": 1.95, "guest_to_neighbours_A": {"Mo": [2.01, 2.02, 2.05, 2.05, 2.26, 2.32]}, "guest_Voronoi_volume_A3": 10.0, "largest_move_of_the_host_A": 0.07, "guest_Bader_charge_e": -0.48, "segregation_energy_eV": -0.84}}, {"form": "interstitial, 0.7 Å from the plane", "such_places_per_nm2": 6.72, "r²SCAN": {"nearest_site_of_the_clean_cell_A": 1.94, "guest_to_neighbours_A": {"Mo": [1.99, 2.01, 2.02, 2.16, 2.47, 2.48]}, "guest_Voronoi_volume_A3": 10.9, "largest_move_of_the_host_A": 0.09, "guest_Bader_charge_e": -0.46, "segregation_energy_eV": -0.84}}, {"form": "interstitial, 1.8 Å from the plane", "such_places_per_nm2": 3.36, "r²SCAN": {"nearest_site_of_the_clean_cell_A": 1.31, "guest_to_neighbours_A": {"Mo": [1.96, 2.06, 2.07, 2.14, 2.32]}, "guest_Voronoi_volume_A3": 11.7, "largest_move_of_the_host_A": 0.92, "guest_Bader_charge_e": -0.48, "segregation_energy_eV": -0.78}}, {"form": "interstitial, 1.8 Å from the plane", "such_places_per_nm2": 6.72, "r²SCAN": {"nearest_site_of_the_clean_cell_A": 1.4, "guest_to_neighbours_A": {"Mo": [1.99, 2.02, 2.07, 2.11, 2.41]}, "guest_Voronoi_volume_A3": 11.0, "largest_move_of_the_host_A": 0.98, "guest_Bader_charge_e": -0.47, "segregation_energy_eV": -0.69}}, {"form": "in place of Mo, 2.3 Å from the plane", "such_places_per_nm2": 3.36, "r²SCAN": {"site_without_the_guest": {"neighbours": "7 Mo at a mean 2.68 Å", "Voronoi_volume_A3": 16.2}, "guest_off_that_site_A": 1.07, "guest_to_neighbours_A": {"Mo": [1.94, 2.01, 2.16, 2.17]}, "guest_Voronoi_volume_A3": 12.8, "largest_move_of_the_host_A": 0.61, "guest_Bader_charge_e": -0.47, "segregation_energy_eV": -0.13}}], "lowest_form": {"segregation_energy_eV": {"r²SCAN": -0.89, "PBEsol": -0.92, "RPBE": -0.84}, "agreement": "The methods agree on the sign. In r²SCAN, PBEsol and RPBE the boundary binds the guest. They span 0.08 eV, or 9% of the largest."}, "cohesion": {"method": "The cell is parted at the weakest cut that was found for the clean boundary (others may be as weak) by 13 Å of vacuum, with a dipole correction, and relaxed. The change in the work of separation is the guest's energy on the faces less that in its lowest form at the boundary (Rice and Wang's measure), so a positive one strengthens it and a negative one embrittles it. This is ideal brittle parting, with no plasticity, and it matters only as far as the guest gathers there. r²SCAN relaxed 5 of the potential's forms on the faces.", "lab_check": "This sort passed its lab check, of the sign of a guest's effect on cohesion in metals. Most of those measurements are loose, and the size of the change is unchecked.", "with_the_guest_in_its_lowest_form_on_or_just_under_either_face": {"form": "added, 1.2 Å beyond the outermost plane of a face", "r²SCAN": {"guest_to_neighbours_A": {"Mo": [1.89, 1.91]}, "largest_move_of_the_host_A": 0.08, "guest_Bader_charge_e": -0.49, "change_in_work_function_eV": 0.11, "segregation_energy_eV": -1.45}, "change_in_work_of_separation_eV_per_guest": {"r²SCAN": -0.55, "PBEsol": -0.41, "RPBE": -0.54}, "at_this_coverage": {"r²SCAN": {"J_m2": -0.1, "percent_of_the_clean_work": -2.3}}, "agreement": "The methods agree on the sign. In r²SCAN, PBEsol and RPBE it lowers the work of separation of the boundary. They span 0.14 eV, or 25% of the largest."}, "with_the_guest_left_where_that_cut_finds_it": "the same form"}, "structure": {"about": "The lowest form at the boundary, relaxed in r²SCAN, in Å, from the guest outwards. The boundary is normal to z.", "cell": [[6.684, 6.684, 0.0], [-6.684, 6.684, 0.0], [0.0, 0.0, 25.712]], "atoms": "H 0.00 0.00 0.00; Mo -0.18 1.87 -0.38; Mo -0.18 -0.87 1.80; Mo 2.03 0.30 -0.04; Mo -0.18 -0.36 -2.02; Mo -2.39 0.32 -0.04; Mo 2.05 -1.86 -1.48; Mo 2.07 0.54 2.55; Mo -2.41 -1.85 -1.47; Mo 2.06 -2.38 1.30; Mo 2.06 1.12 -2.53; Mo -0.18 -3.27 -1.07; Mo -2.41 0.54 2.54; Mo -2.41 -2.38 1.30; Mo -2.41 1.12 -2.52; Mo -0.17 2.06 3.03; Mo 2.05 2.78 1.27; Mo -2.40 2.79 1.27; Mo -0.18 2.61 -3.04; Mo -0.17 -3.89 1.27; Mo 2.06 3.42 -1.06; Mo -2.41 3.42 -1.06; Mo -0.18 -2.59 -3.59; Mo -0.18 4.31 1.30; Mo -0.17 -0.14 4.56; Mo -0.18 0.38 -4.61; Mo 4.27 1.78 -0.33; Mo 4.28 -0.86 1.70; Mo 4.27 -0.35 -1.95; Mo 2.06 -1.11 -4.10; Mo -0.18 -3.07 3.59; Mo 2.06 -1.62 4.01; Mo -2.41 -1.11 -4.10; Mo -2.41 -1.62 4.01; Mo -4.62 1.79 -0.33; Mo -4.63 -0.86 1.70; Mo -4.63 -0.36 -1.95; Mo -0.18 4.85 -1.48; Mo 2.05 -4.09 -3.03; Mo 2.05 3.62 3.59; Mo -2.41 -4.09 -3.03; Mo -2.40 3.62 3.59; Mo 4.28 2.06 3.03; Mo 2.05 1.34 5.12; Mo -2.40 1.34 5.12; Mo 2.05 4.10 -3.58; Mo 2.05 1.86 -5.14; Mo 2.05 -4.63 3.03; Mo -2.41 4.10 -3.58; Mo -2.40 1.86 -5.14; Mo -0.18 -5.56 -2.52; Mo 4.28 -0.14 4.56; Mo -0.17 2.84 5.63; Mo 4.28 0.38 -4.61; Mo -0.17 -6.36 -0.03; Mo -0.17 5.07 4.00; Mo -0.18 -1.85 -6.19; Mo -4.63 -0.14 4.56; Mo -4.63 0.38 -4.61; Mo -0.18 -2.35 6.14; Mo -0.18 3.36 -5.67; Mo -0.18 -6.14 2.54; Mo 2.05 -3.33 -5.67; Mo -0.18 5.58 -4.10; Mo -2.41 -3.33 -5.67; Mo 2.05 -0.87 6.67; Mo 2.05 -0.36 -6.72; Mo -0.18 -4.82 -5.14; Mo 2.05 -3.85 5.63; Mo -2.40 -0.87 6.67; Mo -2.41 -0.36 -6.72; Mo -0.18 0.61 7.19; Mo -2.40 -3.85 5.63; Mo -0.18 1.13 -7.24; Mo -0.18 -5.35 5.12; Mo 4.28 -1.84 -6.19; Mo 2.05 4.33 6.14; Mo 4.28 -2.35 6.14; Mo -4.63 -1.84 -6.19; Mo 2.05 2.11 7.73; Mo -2.40 2.11 7.73; Mo 4.28 0.61 7.19; Mo 2.05 2.63 -7.74; Mo 4.28 1.13 -7.23; Mo -2.40 2.63 -7.74; Mo -4.63 0.61 7.19; Mo -4.63 1.13 -7.24; Mo -0.18 -4.05 -7.75; Mo -0.17 5.81 6.67; Mo -0.18 -1.60 8.77; Mo -0.18 -1.10 -8.86; Mo 2.05 -2.58 -8.31; Mo -0.18 -4.58 7.73; Mo -0.17 3.59 8.25; Mo -2.40 -2.58 -8.31; Mo 2.05 -3.10 8.25; Mo -2.40 -3.10 8.25; Mo -0.18 6.32 -6.72; Mo -0.18 4.10 -8.31; Mo 2.05 0.35 -9.27; Mo 2.05 -0.13 9.28; Mo -2.40 0.35 -9.27; Mo -2.40 -0.13 9.28; Mo 4.28 -1.60 8.76; Mo 4.28 -1.10 -8.86; Mo -0.18 1.37 9.83; Mo -0.17 1.91 -9.83; Mo -4.63 -1.60 8.76; Mo -4.63 -1.10 -8.86; Mo 4.28 1.37 9.83; Mo -0.17 -3.26 -10.33; Mo 4.28 1.91 -9.83; Mo 2.05 2.85 10.34; Mo -4.63 1.37 9.83; Mo -2.40 2.85 10.34; Mo -0.18 -3.83 10.34; Mo -4.63 1.91 -9.83; Mo 2.05 3.43 -10.33; Mo -2.40 3.43 -10.33; Mo -0.18 -6.33 -9.27; Mo 6.51 -0.13 9.28; Mo 2.05 -2.35 10.90; Mo -2.40 -2.35 10.90; Mo -0.18 -0.87 11.39; Mo 2.05 -1.85 -11.14; Mo -2.40 -1.85 -11.14; Mo -0.17 -0.34 -11.56; Mo -0.17 4.33 10.90; Mo 2.05 1.18 -11.59; Mo -2.40 1.18 -11.59; Mo 2.05 0.56 11.80; Mo -2.40 0.56 11.80; Mo -0.17 4.83 -11.14; Mo 4.28 -0.87 11.39; Mo -4.63 -0.87 11.39; Mo 4.28 -0.34 -11.56; Mo -4.63 -0.34 -11.56; Mo -0.17 2.17 12.51; Mo -0.17 -5.51 -11.59; Mo -0.17 -3.03 12.81; Mo -0.17 -6.13 11.80; Mo 4.28 2.17 12.51; Mo 2.05 -4.51 12.51; Mo 2.05 3.65 12.81; Mo -2.40 3.65 12.81"}, "run_times": ["relaxations with the learned potential PET-MAD, which propose the guest's sites, 3 runs (128 to 144 atoms): 63 to 224 s each on 16 vCPUs (AMD EPYC, Intel Xeon).", "r²SCAN relaxation, 18 runs (128 to 145 atoms): 151 to 1,469 s each on 8 vCPUs (AMD EPYC, Intel Xeon).", "r²SCAN single point, with a search for lower electronic states, in the DFT code, 12 runs (128 to 145 atoms): 35 to 71 s each on one H200.", "PBEsol stresses of the perfect crystal, for its lattice, in the DFT code (1 atoms): 5 s on 16 vCPUs (AMD EPYC).", "PBEsol single point, with a search for lower electronic states, in the DFT code, 5 runs (129 to 145 atoms): 26 to 39 s each on one H200.", "PBEsol single point, with a search for lower electronic states, in the DFT code (128 atoms): 269 s on 16 vCPUs (AMD EPYC).", "RPBE stresses of the perfect crystal, for its lattice, in the DFT code (1 atoms): 4 s on 16 vCPUs (AMD EPYC).", "RPBE single point, with a search for lower electronic states, in the DFT code, 5 runs (129 to 145 atoms): 21 to 41 s each on one H200.", "RPBE single point, with a search for lower electronic states, in the DFT code (128 atoms): 164 s on 16 vCPUs (AMD EPYC).", "r²SCAN relaxation, 7 runs (144 to 145 atoms): 16 to 26 s each on one H200."]}